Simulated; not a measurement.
{"series": "Local modes of C_N–v_N in cubic BN, by charge", "what_changes": "the charge", "about": "These values are gathered from the members' own records, and the series may have further members that aren't given here. A pair of members is compared in the methods that have both. The methods disagree on it if two put it in opposite orders, each by more than any stated margin, and it's otherwise too close to tell if one is within that margin. Signs are counted likewise. A percentage is null where the mean size is within the margin. Agreement between methods doesn't show that they're right.", "quantities": [{"quantity": "the harmonic wavenumber of the highest local vibrational mode of the defect's light atoms and their neighbours, in cm⁻¹", "methods_and_checks": ["Plane-wave PAW DFT in VASP, by finite displacements, in cells of 64 to 224 sites. Each method relaxes the defect itself, on one fixed lattice. A mode counts as local only outside the host's phonon bands, so a defect with none may still vibrate faster than one whose mode lies in a gap between them. Another method's value is for the mode that is highest in r²SCAN, though it may not be that method's own highest. It's r²SCAN's value times their ratio, which may be from a smaller cell or fewer k-points. A small v is a vacancy. For modes of heavier atoms, r²SCAN passed a check against 45 measured lines in semiconductors, with none in an oxide. It found no mode for one. Its harmonic values of the rest were 2.0% off on average and 9% at worst, and its changes between defects in one host were 8% off, with the right sign in 269 of the 270 that were over 3%. HSE06 was about 2% off, and PBEsol and RPBE 3 to 4% too low."], "members": [{"member": "0", "note": "In r²SCAN no such mode was found."}, {"member": "+1", "note": "In r²SCAN it lies 3% above the host's phonon bands, but so near them that the longest longitudinal optical waves, which the cell lacks, may reach it. The light atom with the largest share is C (42%), which is nearest to B at 1.49 Å and B at 1.55 Å.", "r²SCAN": 1351.0, "HSE06": 1364.0, "PBEsol": 1331.0, "RPBE": 1343.0}, {"member": "+2", "note": "In r²SCAN it lies 6% above the host's phonon bands, but so near them that the longest longitudinal optical waves, which the cell lacks, may reach it. The light atom with the largest share is C (40%), which is nearest to B at 1.48 Å and B at 1.55 Å.", "r²SCAN": 1386.0, "HSE06": 1400.0, "PBEsol": 1368.0, "RPBE": 1381.0}], "agreement": {"margin": 10.0, "all methods": {"on_each_member's_sign": {"agree": 2, "disagree": 0}, "on_each_pair's_order": {"agree": 1, "disagree": 0}}, "HSE06 against r²SCAN": {"on_each_member's_sign": {"agree": 2, "disagree": 0}, "on_each_pair's_order": {"agree": 1, "disagree": 0}, "mean_difference": 13.5, "mean_absolute_difference_as_percent_of_the_mean_size": 1.0, "mean_absolute_difference_in_changes_between_members_as_percent_of_their_mean_size": 2.9}, "PBEsol against r²SCAN": {"on_each_member's_sign": {"agree": 2, "disagree": 0}, "on_each_pair's_order": {"agree": 1, "disagree": 0}, "mean_difference": -19.0, "mean_absolute_difference_as_percent_of_the_mean_size": 1.4, "mean_absolute_difference_in_changes_between_members_as_percent_of_their_mean_size": 5.7}, "RPBE against r²SCAN": {"on_each_member's_sign": {"agree": 2, "disagree": 0}, "on_each_pair's_order": {"agree": 1, "disagree": 0}, "mean_difference": -6.5, "mean_absolute_difference_as_percent_of_the_mean_size": 0.5, "mean_absolute_difference_in_changes_between_members_as_percent_of_their_mean_size": 8.6}}}]}